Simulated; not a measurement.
{"formula": "Au(AsF6)F", "space_group": "P2_1/c", "property": "magnetic ground state among collinear orders", "method": {"name": "r²SCAN+rVV10", "program": "dft", "known_error": "On insulators without a U in our tests, it told rightly whether a magnet has a net moment or is an antiferromagnet in 124 of 135, missed measured ordered moments by 0.4 μB on average, and gave an order to 9 of 22 that really have none. Its competing phases and elements may have used any of our builds. Put on one zero, their energies agreed within 0.13 meV per atom in nine of ten, but about one magnetic run in fifty ended in another state."}, "notes": ["The moments are spins alone, and a site's is that within a sphere whose radius is about 0.4 of its atom's shortest bond.", "A label such as F2 counts that element's sites, in the structure's order.", "The values with spin–orbit coupling rest on a further run, with no atom moved and the spins started along c. All the others leave it out.", "Without a U, the gap in r²SCAN+rVV10 of a compound with moments on an open d shell can be several times too narrow.", "With spin–orbit coupling a gap in r²SCAN+rVV10 is usually too narrow, so it needn't be nearer the real one than the gap without."], "caution": "Some of these results are doubtful; see the notes after them.", "values": {"magnetic_order": "antiferromagnetic", "kind_of_order_is_decided_in_this_method": true, "net_moment_μB_per_formula_unit": 0.0, "site_moments_μB": {"Au": [0.5, -0.5], "F2": [0.06, -0.06], "F3": [0.06, -0.06]}, "with_spin_orbit": {"sizes_of_spin_moments_μB": {"Au": 0.46}}, "without_it_on_the_same_k_points": {"sizes_of_spin_moments_μB": {"Au": 0.5}}, "list_of_orders": [{"order": "the ground state's order (spins opposed in all of the Au–Au pairs at 3.88 Å, none at 5.53 Å and all at 6.45 Å)", "energy_meV_per_magnetic_atom": -80}, {"order": "spins opposed in all of the Au–Au pairs at 3.88 Å, none at 5.53 Å and none at 6.45 Å", "energy_meV_per_magnetic_atom": -80}, {"order": "spins opposed in all of the Au–Au pairs at 3.88 Å, all at 5.53 Å and all at 6.45 Å", "energy_meV_per_magnetic_atom": -80}, {"order": "spins opposed in all of the Au–Au pairs at 3.88 Å, all at 5.53 Å and none at 6.45 Å", "energy_meV_per_magnetic_atom": -80}, {"order": "parallel spins", "energy_meV_per_magnetic_atom": 0}]}, "structure": {"cell": {"a": 7.617, "b": 9.365, "c": 7.751, "beta": 110}, "sites": [["Au", "4e", 0.1888, 0.2508, 0.39], ["As", "4e", 0.3272, 0.5546, 0.1897], ["F", "4e", 0.1755, 0.6973, 0.1341], ["F", "4e", 0.1702, 0.0255, 0.7944], ["F", "4e", 0.1792, 0.0263, 0.4769], ["F", "4e", 0.1766, 0.177, 0.1362], ["F", "4e", 0.4546, 0.6268, 0.3962], ["F", "4e", 0.4634, 0.626, 0.0773], ["F", "4e", 0.4507, 0.1025, 0.7349]], "relaxed_in": "r²SCAN+rVV10", "starting_structure": "a guess, made by putting other elements into another crystal's structure, and relaxing or resizing it with learned potentials"}, "ground_state": {"method": "r²SCAN+rVV10", "program": "dft", "energy_above_hull_meV_per_atom": 10}, "notes_on_the_results": {"notes": ["By their coarse meshes of k-points, the list's energies can be several meV off.", "Learned potentials relaxed some other structures of this formula and put them higher, and DFT didn't calculate them, so one may still be lower.", "Spins are opposed in all of the Au–Au pairs at 3.88 Å and in none at 5.53 Å. The spins form (001) layers 1.6 to 2.0 Å apart, two up and two down. The pairs that F bridges at over 140° are Au–F–Au at 3.88 Å (141°), all opposed.", "This is the lowest state found from 28 collinear starts. The list's distances and energies, per Au, are from rougher runs with fewer k-points, on one structure close to the final one. With the two compared states relaxed and with the full k-points, this state lies 57 meV per Au below parallel spins. The list leaves out further states, from −0.2 up.", "Parallel spins gain 57 meV per Au over the state without moments, to which they first led, when they are relaxed from the opposed order's symmetrised structure and larger moments. That shifts atoms by up to 0.24 Å, and the gain includes any tilts or other moves that come with it. The comparison of the orders is with that state.", "The ground state's band edges weren't searched for again with spin–orbit coupling, so its gap with that may be too wide."]}}